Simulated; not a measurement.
{"formula": "CdSn4(PO4)6", "space_group": "R-3", "property": "Bader charges", "method": {"name": "r²SCAN, with Bader's analysis of the density", "program": "our DFT code", "known_error": "In our tests on over 100 crystals, our DFT code's and VASP's mean charges of an element differed by 0.01 e in the median, and by about 0.3 e at most, in perchlorates, where our DFT code's match a calculation with all the electrons."}, "notes": ["A Bader charge is not an oxidation state: in a salt it's usually smaller, and in an alloy it also counts how the atoms share the space.", "Our own script averages the atoms' charges, and gives any maximum of the density on a bond between two like atoms of a non-metal or metalloid to those atoms.", "The values leave out spin–orbit coupling.", "The remaining notes are on the crystal's structure and ground state.", "The gap in r²SCAN is typically 20 to 30% too narrow, by our tests."], "structure": {"cell": {"a": 8.454, "c": 22.446}, "sites": [["Cd", "3a", 0, 0, 0], ["Sn", "6c", 0, 0, 0.1467], ["Sn", "6c", 0, 0, 0.3538], ["P", "18f", 0.0049, 0.2908, 0.748], ["O", "18f", 0.0035, 0.2053, 0.808], ["O", "18f", 0.026, 0.1918, 0.0838], ["O", "18f", 0.081, 0.2249, 0.6981], ["O", "18f", 0.0796, 0.225, 0.4037]], "relaxed_in": "r²SCAN", "starting_structure": "a guess, made by putting other elements into another crystal's structure, and relaxing or resizing it with learned potentials"}, "values": {"mean_charges_e": {"Cd": 1.48, "Sn": 2.78, "P": 3.91, "O": -1.5}, "mean_basin_volumes_Å3": {"Cd": 16.4, "Sn": 9.4, "P": 2.7, "O": 15.8}}, "ground_state": {"method": "r²SCAN", "program": "our DFT code", "energy_above_hull_meV_per_atom": 0, "magnetic_order": "none"}, "notes_on_the_results": {"notes": ["The basins leave out 3% of the cell, where the density is under 0.001 electrons per bohr³."]}, "run_times": {"this_property": ["Our DFT code, r²SCAN single point with Bader charges (35 atoms, 98 k-points): 25 s on 16 vCPUs (Intel Xeon)."]}}